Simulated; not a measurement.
{"film": "amorphous In–Ga–Zn oxide (In:Ga:Zn = 2:1:2)", "defect": "an added N₂ molecule", "method": "Plane-wave PAW DFT in our DFT code, at the one k-point (¼, ¼, ¼) and at the film's own fixed lattice. r²SCAN found the structures, with the middle of a smooth cutoff at 330 eV in the searches and then at 540 eV. HSE06, DD-PBE0 and HISS are single points at those structures, at 510 eV. DD-PBE0 has 1/ε∞ = 0.265 of exact exchange, by the film's calculated ε∞, and HISS is a double range-separated hybrid. An even number of electrons was relaxed without spin, and then tested for a lower magnetic state in r²SCAN, but not in the hybrids. \"HSE06, relaxed\" is no single point, but has each structure converged again in HSE06. At each charge DFT relaxed starting structures about the site. Where a first round of those gave a form of the wanted sort, with an even number of electrons, a learned potential proposed more. The lowest form of that sort was taken, which needn't be the lowest in the cell. Where hops were searched, it then settled, step by step, into any lower minimum that it reaches with its charge kept, either over less than 0.2 eV or, if that minimum is no hop away, by a way no higher than its lowest hop. The film wasn't annealed about it. Only whole, neutral N₂ was searched. The first starts lay within about 3.5 Å of the chosen O, and were followed wherever they relaxed to. No dispersion correction was added, which would lower a molecule's energy in the film. Its turning and rattling are treated as harmonic vibrations, which is crude in a wide void. A formation energy counts from the free molecule at rest. A site that has no such form, as one that traps nothing, has no value. Two sites that lead to one form count once. Each quantity is over the sites that have it in all the methods shown, if there are at least four, and a method that lacks over a fifth of its sites isn't shown. Any groups are by the metals about the defect's anion, or for a level or a filling about the O that was taken out.", "film's_making": "The film is modelled by 7 cubic, periodic and stoichiometric cells of 161 atoms, with no surface and no hydrogen of their own. A learned potential cooled each from a melt, at 10 K/ps from 1,900 to 700 K, at no pressure. 1 more of this film's cells was dropped for beginning to crystallise. r²SCAN relaxed the cells to zero pressure, though a cube keeps a shear stress of about 1 GPa, and aged them: it put a vacancy (neutral, and +2) or a proton at each O, or a hydride beside each metal atom, relaxed, undid that and relaxed again, and kept any form that was over 0.04 eV lower with no O–O or metal–metal bond. A wider search can still find lower ones. A sputtered or ALD film isn't made so, and its structure may differ.", "known_errors": {"levels": "At 30 sites of ten such defects in three compositions, r²SCAN's search was repeated with up to twice the starts and other random shakes. Of their 55 forms, 51 kept their energy within 0.05 eV. The other four differed by 0.3 to 0.5 eV (20 to 35% of r²SCAN's mean gap), two each way, so a search can miss a lower form. In cells four times as large, relaxed again in r²SCAN at the lower cutoff and with no new search, 55 formation energies moved by 0.13 eV, and 39 levels by 0.12 (root mean squares; both about 9% of that gap). Those of charged added O, of two holes and of two trapped electrons moved by up to 0.5. At the same structures, 16 r²SCAN levels differed in VASP by 0.04 eV, and 47 formation energies by 0.08 (root mean squares; 3 and 6% of that gap)."}, "lab_check": {"levels": "No energy or level of this defect in an amorphous film was compared with a measurement, so those and their trends with composition are unchecked."}, "density_g/cm³": 6.03, "sites": "7 in 7 cells, each an O that was chosen beside its cell's widest void", "of_which_had_their_hops_searched,_and_so_could_settle_lower": 7, "mean_gap_eV": {"r²SCAN": 1.21, "HSE06": 2.32, "DD-PBE0": 3.16, "HISS": 3.23, "HSE06, relaxed": 2.37}, "the formation energy at charge 0, in eV": {"sites": 6, "mean": {"r²SCAN": 0.85, "HSE06": 1.23, "DD-PBE0": 1.2, "HISS": 1.09, "HSE06, relaxed": 1.21}, "standard_deviation": {"r²SCAN": 0.43, "HSE06": 0.47, "DD-PBE0": 0.47, "HISS": 0.51, "HSE06, relaxed": 0.45}, "least": {"r²SCAN": 0.11, "HSE06": 0.45, "DD-PBE0": 0.44, "HISS": 0.39, "HSE06, relaxed": 0.45}, "most": {"r²SCAN": 1.27, "HSE06": 1.74, "DD-PBE0": 1.72, "HISS": 1.74, "HSE06, relaxed": 1.66}}}